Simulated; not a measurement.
{"formula": "V2Al5", "space_group": "P4/mbm", "property": "plasma frequency and Fermi velocity", "method": {"name": "r²SCAN", "program": "The DFT code and BoltzTraP2 26.3.1", "known_error": "In our tests on 28 metals, its plasma frequencies missed the measured ones by 13% in the median and were mostly too high, most of all in the magnets Fe and FeSn, at 1.7 and 2.6 times the measured."}, "notes": ["BoltzTraP2 interpolated the bands from 828 irreducible k-points. The sums over the Fermi surface are at 300 K, without spin–orbit coupling. The plasma frequency is Drude's, unscreened. All electrons are taken to have one mean free path λ, which isn't calculated. Correlations that make electrons heavier are left out.", "These are the figures of the magnetic order that is given, and can change much with that order.", "The remaining notes are on the crystal's structure and ground state.", "r²SCAN can give a metal moments that are too large, or that the real one lacks, and can choose the wrong order."], "structure": {"cell": {"a": 9.059, "c": 2.735}, "sites": [["V", "4g", 0.1792, 0.6792, 0], ["Al", "2c", 0, 0.5, 0.5], ["Al", "8j", 0.0603, 0.2041, 0.5]], "relaxed_in": "r²SCAN", "starting_structure": "a guess, made by putting other elements into another crystal's structure, and relaxing or resizing it with learned potentials"}, "values": {"plasma_frequency_eV": 1.73, "rms_fermi_velocity_1e5_m_per_s": 2.42, "resistivity_times_mean_free_path_1e-16_ohm_m2": 44.2, "lowest_plasma_frequency_eV": 1.26, "highest_plasma_frequency_eV": 1.92, "resistivity_times_mean_free_path_along_best_axis_1e-16_ohm_m2": 37.7, "resistivity_times_mean_free_path_along_worst_axis_1e-16_ohm_m2": 67.9}, "ground_state": {"method": "r²SCAN", "program": "dft", "energy_above_hull_meV_per_atom": 78, "magnetic_order": "antiferromagnetic"}, "notes_on_the_results": {"notes": ["The plasma frequency is 1.92 eV in the ab plane and 1.26 along c, with a root mean square of 1.73. On their own k-mesh, these sums have 0.31 states per eV and atom at the Fermi level.", "The resistivity times λ is 37.7 × 10⁻¹⁶ Ω m² in the ab plane and 67.9 along c, with a harmonic mean of 44.2."]}, "run_times": {"this_property": ["r²SCAN single point with band energies, 10 runs (28 atoms, 192 k-points, spin-polarised): from 22 s (bands at 27 k-points) to 2.5 min (bands at 320 k-points) on 16 vCPUs, summing to 12 min.", "BoltzTraP2, band interpolation and Boltzmann transport, 5 runs (28 atoms, 14 bands): from 3 s (27 irreducible k-points) to 9 s (828 irreducible k-points) on 4 vCPUs (Intel Xeon), summing to 22 s.", "Together these used 3.2 vCPU-hours."]}}